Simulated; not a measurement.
{"property": "nucleation of a metal on a surface: a small cluster, flat against heaped", "metal": "Ag", "atoms": 3, "substrate": "Si(100)-(2×1), with one H on each dimer atom", "series": ["Ag clusters on Si(100)-(2×1), with one H on each dimer atom, by the number of atoms", "Clusters of 3 atoms on Si(100)-(2×1), with one H on each dimer atom, by the metal", "Clusters of 3 Ag atoms, by the substrate"], "slab": "The slab was cut from the bulk crystal, with 7 atomic layers and an H-capped back. The lowest 2 layers and their H are held. Its cell has 80 atoms. This is the flat monohydride, whereas a wafer that was last cleaned in HF is rougher and richer in H.", "method": "Plane-wave PAW DFT, with a dipole correction, a 2×2 k-mesh shifted off Γ and 0.03 eV of Gaussian smearing, from which the energies are extrapolated to none. r²SCAN+rVV10 (cutoff 510 eV) chose the structures. PBEsol (510 eV) and rev-vdW-DF2 (510 eV) relaxed those again wherever they give a value, with no wider search. All are on r²SCAN+rVV10's lattice. In the DFT code each final energy had a search for lower electronic states with collinear spins, which doesn't try every magnetic order. There is no spin–orbit, zero-point or thermal term, and no vibrations were calculated. The free atom is in each method's lowest state, which needn't be the real atom's.", "search": "The learned potentials PET-MAD-S v1.6.0 and PET-OMat-S v1.0.0 (with D3) and a third one relaxed 370 random, grown and altered starts, and any that split or came within 4.3 Å of its periodic image was dropped. r²SCAN+rVV10 at 450 eV on a 1×1 k-mesh shifted off Γ began to relax 18 of their low structures, and went on with 8, of which 4 had the full settings. A potential also chose some of the relaxations' steps, but every structure here ends on DFT's own forces (at most 0.06 eV/Å, or 0.08 in the other relaxed methods).", "definitions": "A cluster is heaped if an atom sits on top of others, or stands over 1.2 Å above one and clearly further from the slab, so an upright one counts. Any other is called flat, and can be tilted, puckered or even three-dimensional. Either may be a saddle. One under which a bond of the slab has parted counts apart, as reacted. Reactions, alloying and defects weren't searched for. But for their difference, the energies are of the lower of flat and heaped, and a positive binding is a gain.", "known_errors": "This method missed our own marks against measurements. In r²SCAN+rVV10, dimers' binding on metals had a median error of 47% (0.09 eV; always guessing the measured median gives 34%), too strong in 6 of 14, with the right sign in 10 of 11 changes over 0.1 eV. Lone atoms' binding, nearly all on metals, had a median error of 26% (0.53 eV; always guessing the measured median gives 15%), too strong in 21 of 26, with the right sign in 48 of 62 changes over 0.1 eV. Whether the flat cluster of six is the lower gave the observed wetting in 50 of 59 pairs, and wrongly said 'wets' in 9 and 'does not wet' in 0, while guessing that metals alone are wetted gets 50. No nitride, silica or passivated face was among these. A search of twice the effort from another seed, on 25 random pairs of this sort, ended over 0.1 eV lower for 8 of 129 structures and as much higher for 1 (by at most 1.2 eV, or 11% of that one's binding against free atoms). It found 6 forms that the first hadn't, and missed 3. With a denser mesh (and a metal one layer thicker) or a wider sheet, the binding per atom of 12 clusters of four against free atoms moved by at most 0.09 eV (2%). Heaped less flat moved by at most 0.11 eV (10% of its mean size), but for one case whose new search missed the lowest heap, by 2.0 eV.", "note": "Its flat form's atoms differ in height by 1.1 Å, so that form isn't a level layer.", "energies_eV": {"heaped less flat, for the whole cluster (positive if flat is lower)": {"r²SCAN+rVV10": 0.06, "PBEsol": 0.29, "rev-vdW-DF2": -0.08}, "binding per atom, against lone adatoms": {"r²SCAN+rVV10": 0.45, "PBEsol": 0.32, "rev-vdW-DF2": 0.42}, "binding of the last atom, against a lone adatom": {"r²SCAN+rVV10": 0.55, "PBEsol": 0.47, "rev-vdW-DF2": 0.45}, "energy per atom over the bulk metal": {"r²SCAN+rVV10": 1.52, "PBEsol": 1.26, "rev-vdW-DF2": 1.35}, "binding per atom, against free atoms": {"r²SCAN+rVV10": 1.65, "PBEsol": 1.83, "rev-vdW-DF2": 1.42}}, "agreement_on_the_sign": {"heaped less flat, for the whole cluster (positive if flat is lower)": "the methods disagree", "binding per atom, against lone adatoms": "all 3 methods agree"}, "structures_in_r²SCAN+rVV10": {"surface_cell_ang": [[10.87, 0.0], [0.0, 10.87]], "flat": {"shape": "planar", "raised_atoms": 0, "distances_between_neighbours_ang": [2.59, 2.8, 2.83], "each_atom's_nearest_in_the_slab_ang": ["H 2.13, H 2.28, Si 2.64, Si 2.76, Si 2.79", "Si 2.80, H 2.85, Si 2.86, Si 2.88, H 2.93, Si 2.96", "H 2.14, H 2.19, Si 2.69, Si 2.72, Si 2.85"], "heights_over_the_clean_slab's_highest_atom_but_H_ang": [1.31, 0.32, 1.38], "largest_move_of_a_slab_atom_but_H_ang": 0.23, "bader_charge_e": 0.1, "atoms'_Hirshfeld_moments_muB": [0.0, 0.2, 0.0], "moment_of_the_cell_muB": 1.0, "highest_filled_and_lowest_empty_level_on_the_mesh_from_the_vacuum_eV": [-3.69, -3.48], "binding_within_the_cluster_lifted_off_and_frozen_eV": 2.84, "binding_of_that_frozen_cluster_to_the_slab_eV": 2.1, "distance_to_its_periodic_image_ang": 8.4, "atoms_from_its_middle_ang": ["Ag -0.31 1.48 0.31", "Ag -1.11 -1.05 -0.68", "Ag 1.42 -0.44 0.37"], "nearest_slab_atoms_ang": ["H 0.38 3.49 0.44", "H 1.10 -2.55 0.51", "H 3.45 0.36 0.44", "H -2.55 1.10 0.52", "Si -0.88 2.05 -2.21", "Si 2.04 -0.88 -2.21", "Si 1.27 -2.79 -0.99", "Si 0.04 3.88 -1.01", "Si -2.79 1.27 -0.97", "Si -3.49 -0.70 -2.10", "Si 3.86 0.04 -1.00", "Si -0.70 -3.49 -2.11", "Si -2.12 -2.12 -3.45"]}, "heaped": {"shape": "planar", "raised_atoms": 1, "distances_between_neighbours_ang": [2.65, 2.65, 2.92], "each_atom's_nearest_in_the_slab_ang": ["Si 2.62, Si 2.62, Si 2.91", "H 2.74, H 2.74", "Si 2.62, Si 2.62, Si 2.89"], "heights_over_the_clean_slab's_highest_atom_but_H_ang": [0.43, 2.63, 0.41], "largest_move_of_a_slab_atom_but_H_ang": 0.2, "bader_charge_e": 0.0, "atoms'_Hirshfeld_moments_muB": [0.1, 0.1, 0.1], "moment_of_the_cell_muB": 1.0, "highest_filled_and_lowest_empty_level_on_the_mesh_from_the_vacuum_eV": [-3.64, -3.49], "binding_within_the_cluster_lifted_off_and_frozen_eV": 2.87, "binding_of_that_frozen_cluster_to_the_slab_eV": 2.01, "distance_to_its_periodic_image_ang": 9.0, "atoms_from_its_middle_ang": ["Ag -1.04 -1.04 -0.73", "Ag 0.01 0.01 1.47", "Ag 1.03 1.03 -0.74"], "nearest_slab_atoms_ang": ["Si 2.79 -0.11 -2.31", "Si -0.11 2.79 -2.31", "Si -2.80 0.09 -2.30", "Si 0.09 -2.80 -2.31", "H -1.77 1.76 0.33", "H 1.76 -1.77 0.33", "Si 1.33 1.33 -3.60", "Si -1.35 -1.35 -3.60", "Si -2.02 2.00 -1.12", "Si 2.00 -2.02 -1.12", "H 4.22 1.24 0.27", "H 1.24 4.22 0.27", "H -1.26 -4.24 0.27", "H -4.24 -1.26 0.27"]}}, "lone_adatom": {"binding_against_the_free_atom_eV": {"r²SCAN+rVV10": 1.2, "PBEsol": 1.51, "rev-vdW-DF2": 1.0}, "in_r²SCAN+rVV10": {"each_atom's_nearest_in_the_slab_ang": ["Si 2.73, Si 2.74, Si 2.85, Si 2.85, H 2.91, H 2.91"], "heights_over_the_clean_slab's_highest_atom_but_H_ang": [-0.35], "largest_move_of_a_slab_atom_but_H_ang": 0.09, "bader_charge_e": 0.02, "atoms'_Hirshfeld_moments_muB": [0.2], "moment_of_the_cell_muB": 1.0, "highest_filled_and_lowest_empty_level_on_the_mesh_from_the_vacuum_eV": [-3.82, -3.69]}}, "free_atom's_unpaired_electrons": {"r²SCAN+rVV10": 1.0, "PBEsol": 1.0, "rev-vdW-DF2": 1.0, "HSE06+D3(BJ)": 1.0}, "bulk_metal_cohesive_energy_eV": {"r²SCAN+rVV10": 3.17, "PBEsol": 3.09, "rev-vdW-DF2": 2.77}, "clean_slab_in_r²SCAN+rVV10": {"band_edges_from_the_vacuum_on_a_2x2_mesh_through_Gamma_eV": [-5.19, -3.77]}, "other_runs": "Those of the lone adatom, the clean slab and the other references are in this pair's record of two atoms, and each smaller cluster's in its own.", "run_times": ["relaxations with a learned potential, and not DFT, 4 runs (83 atoms): 1 to 12 s each on one shared H100.", "search for a cluster's structures on the learned potential PET-MAD-S v1.6.0 (83 atoms): 335 s on 8 vCPUs (Intel Xeon).", "search for a cluster's structures on the learned potential PET-OMat-S v1.0.0 (83 atoms): 308 s on 8 vCPUs (AMD EPYC).", "r²SCAN+rVV10 points of a first look at a cluster, in the DFT code, 10 runs (83 atoms): 48 to 214 s each on 8 vCPUs (AMD EPYC, AMD EPYC 9755, Intel Xeon).", "r²SCAN+rVV10 points of a first look at a cluster (first steps chosen on PET-MAD-S v1.6.0, corrected to them), in the DFT code, 4 runs (83 atoms): 78 to 120 s each on 8 vCPUs (AMD EPYC, AMD EPYC 9755).", "r²SCAN+rVV10 points of a first look at a cluster (first steps chosen on PET-OMat-S v1.0.0, corrected to them), in the DFT code, 4 runs (83 atoms): 74 to 205 s each on 8 vCPUs (AMD EPYC, AMD EPYC 9755, Intel Xeon).", "r²SCAN+rVV10 points that relax a cluster, in the DFT code, 7 runs (83 atoms): 61 to 263 s each on 8 vCPUs (AMD EPYC, AMD EPYC 9755, Intel Xeon).", "r²SCAN+rVV10 points that relax a cluster, with the search for lower states, in the DFT code, 4 runs (83 atoms): 220 to 428 s each on 16 vCPUs (AMD EPYC, Intel Xeon).", "PBEsol points that relax a cluster, with the search for lower states, in the DFT code, 2 runs (83 atoms): 245 to 343 s each on 16 vCPUs (Intel Xeon).", "rev-vdW-DF2 points that relax a cluster, with the search for lower states, in the DFT code, 2 runs (83 atoms): 317 to 677 s each on 16 vCPUs (Intel Xeon).", "r²SCAN+rVV10 single points of a cluster lifted off its slab, with the search for lower states, in the DFT code, 2 runs (3 atoms): 53 to 60 s each on 8 vCPUs (AMD EPYC 9755)."]}